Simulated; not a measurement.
{"reaction": "Ti(N(CH3)2)4 + cyclo[NHSiH2NHSiH2] → Ti(NHSiH2NHSiH2N(CH3)2)(N(CH3)2)3", "site": "cyclo[NHSiH2NHSiH2] stands for a silazane ring of two Si. The surface is silicon nitride.", "what": "Exchange, which opens the ring. It breaks Ti–N and Si–N, and makes Ti–N and Si–N.", "about": "In area-selective deposition, unwanted growth often starts at a few sites or flaws of the surface that should stay bare. This is one first reaction at such a site, of a precursor, a fragment of one, an inhibitor, a co-reactant or a by-product. The second reactant is a small molecule that stands for one site of a surface, and its other groups only cap the bonds that would go on into the solid. It's free in the gas, so it lacks the solid's stiffness, crowding and neighbouring sites, and a cap that bends round and binds can set a value or a trend. Each molecule is taken as a monomer, though some dimerise, as many of Al's do. The entropies and rates are those of two free molecules, so they don't give a chance of sticking to a surface. The reaction was listed by rule, so the same pair may react faster in another way, and its molecules may never have been made. A complex may be held by a cap, and needn't be the lowest. Formulas show which atoms were joined at the start, and no multiple bonds.", "method": {"program": "PySCF 2.15.1, in Gaussian basis sets with density fitting. Elements beyond Kr have scalar-relativistic core potentials, and lighter ones no relativity.", "search": "The learned potential OrbMol-v2 searched each molecule's shapes, conformers and spins. It sought the path from random guesses with the bonds half made, and by drawing the free molecules together, and followed each saddle down on both sides. Isomers of one complex are taken to interconvert freely.", "structures": "The lowest few forms of each molecule and the lowest path's saddles were relaxed in ωB97X-D3(BJ), in def2-TZVP with def2-SVP on C and H. So were that path's intermediates, and the reactants' complex and the deepest one where the potential binds them by over 34 kJ/mol, in one whole spin. That functional also gave the harmonic vibrations (by finite differences), the dipoles, the Mayer bond orders and the Hirshfeld charges, whose free atoms are spherical, spin-restricted Hartree–Fock ones.", "energies": "Single points on those structures in def2-TZVPD, with no counterpoise correction. ωB97M-V is the main method, and each molecule has the spin that is lowest in it. Open shells are unrestricted, and so is a singlet saddle, pair's complex or molecule with a partly filled d shell, where ωB97X-D3(BJ) finds that lower. Those states were tested for stability only in that functional, from which the others start. The d⁰ molecules of Cr, Ru and Os were tested too, unless a doubt says otherwise, but are taken as open shells only where all four functionals prefer that by 8 kJ/mol or more, since exact exchange favours it. Other singlet molecules are restricted and untested. r²SCAN has no exact exchange, and usually puts barriers too low. Spin–orbit coupling is left out, but for the levels of free O, OH and halogen atoms, which are from separate first-order PBE0 runs in our DFT code.", "thermal_terms": "Ideal gases at 1 bar, of rigid rotors with unscaled harmonic vibrations, each in one conformer. The entropy of modes under about 100 cm⁻¹ is damped by Grimme's formula. All the methods share these terms."}, "known_errors": ["Against measurements on small molecules, ωB97M-V missed three of our five marks. Its reaction enthalpies are off by 7 kJ/mol on average (8%) in 27 cases with no transition metal, which passed, and by 20 (24%) in 14 with one, which missed. Its 16 rates of abstraction are off threefold on average, which passed. Its 12 other rates are off twentyfold, and their changes between like cases by 106%, which missed. The worst are its only two of transition metals: Ti(NMe2)4 with NH3 is ten million times too slow, for no known reason, and Fe(CO)4 with H2, which changes spin, 20,000 times too fast. Its 20 activation energies are off by 7 kJ/mol (42%), which missed. In that order CCSD(T), which lacks that Ti case, is off by 6%, 16%, elevenfold, eightfold and 21%. Four more cases have no calculated rate. Nearly all the rates are of silanes and germanes, and none is of Mo, W, Ru, Rh or Ir, nor of an exchange between centres, a silylation, an addition to an oxo or a transfer of O.", "In 47 random cases with a rate, most of them small, a separate search from other random starts gave one over ten times higher in 1 (2%), by 300,000 times, and over ten times lower in 2.", "DFT refines only the potential's lowest saddle for a stage, unless that fails. ", "No site's model was checked against a measurement on a surface. So a small difference between two sites may be chance."], "molecules": {"Ti(N(CH3)2)4": {"spin": "singlet", "reacting_bonds": ["Ti–N 1.90 Å, order 0.96"], "dipole_D": 0.0, "symmetry_number": 2}, "cyclo[NHSiH2NHSiH2]": {"spin": "singlet", "reacting_bonds": ["Si–N 1.73 Å, order 1.05"], "charges_e": ["Si +0.42"], "dipole_D": 0.0, "symmetry_number": 4}, "Ti(NHSiH2NHSiH2N(CH3)2)(N(CH3)2)3": {"spin": "singlet", "reacting_bonds": ["Ti–N 1.95 Å, order 0.90", "Si–N 1.72 Å, order 1.07"], "dipole_D": 1.39, "symmetry_number": 1}}, "the_parted_bond_in_the_product": "Ti–N 4.27 Å, order 0.00", "reaction_enthalpy_at_298_K_kJ_mol": {"ωB97M-V": -119.6, "PW6B95-D3(BJ)": -112.8, "PBE0-D3(BJ)": -117.8, "r²SCAN-D4": -116.6, "range": "6.8 kJ/mol, 6% of their mean size", "signs": "agree"}, "of_which_zero_point_kJ_mol": 8.9, "reaction_entropy_at_298_K_J_mol_K": -177.7, "ωB97M-V_reaction_free_energy_at_1_bar_kJ_mol": {"100 °C": -52.7, "200 °C": -34.3, "300 °C": -16.0, "400 °C": 2.2}, "paths": [{"whole_spin": "singlet", "tries": 296, "path": "The lowest found, which DFT didn't confirm whole, so it has no rate. A lower one may exist.", "stages": [{"no_saddle_in_DFT": "The potential has one between the reactants' complex and the product. DFT converged no saddle from it.", "electronic_energy_of_the_potentials_saddle_over_the_free_reactants_kJ_mol": {"ωB97M-V": -30.3, "PW6B95-D3(BJ)": -36.7, "PBE0-D3(BJ)": -27.3, "r²SCAN-D4": -23.6, "range": "13.1 kJ/mol, 44% of their mean size", "signs": "agree"}}], "lowest_complexes_found": [{"what": "the reactants' complex", "enthalpy_over_the_free_reactants_at_298_K_kJ_mol": {"ωB97M-V": -34.3, "PW6B95-D3(BJ)": -46.4, "PBE0-D3(BJ)": -37.8, "r²SCAN-D4": -32.0, "range": "14.4 kJ/mol, 38% of their mean size", "signs": "agree"}, "entropy_at_298_K_J_mol_K": -223.4, "parting": ["Ti–N 2.24 Å, order 0.35", "Si–N 1.77 Å, order 0.96"], "forming": ["Ti–N 2.64 Å, order 0.24", "Si–N 1.81 Å, order 0.84"], "other_bonds_between_the_two": ["Ti–Si 2.73 Å, order 0.23", "Ti–H 1.86 Å, order 0.39"], "charge_on_the_first_reactants_atoms_e": 0.1}]}], "doubts": ["Some of these results are doubtful; see the notes after them."], "notes_on_the_results": {"doubts": ["cyclo[NHSiH2NHSiH2] has an imaginary mode, of 164i cm⁻¹, which is counted as real. A lower structure may lie near."]}, "run_times": ["search over shapes, conformers and spins, with the learned potential OrbMol-v2, 2 runs (37 to 47 atoms): 112 to 350 s each on 16 vCPUs (AMD EPYC, Intel Xeon).", "ωB97X-D3(BJ) relaxations and vibrations, and single points in four functionals, in PySCF (37 atoms): 5,897 s on 16 vCPUs (Intel Xeon).", "search over shapes, conformers and spins, with the learned potential OrbMol-v2 (10 atoms): 28 s on 4 vCPUs (AMD EPYC).", "ωB97X-D3(BJ) relaxations and vibrations, and single points in four functionals, in PySCF (10 atoms): 187 s on 8 vCPUs (AMD EPYC).", "ωB97X-D3(BJ) relaxations and vibrations, and single points in four functionals, in PySCF (47 atoms): 16,208 s on 32 vCPUs (AMD EPYC).", "search for a reaction's path, with the learned potential OrbMol-v2 (47 atoms): 10,008 s on 16 vCPUs (AMD EPYC).", "ωB97X-D3(BJ) saddle search and vibrations, and single points in four functionals, in PySCF (47 atoms): 46,618 s on 32 vCPUs (Intel Xeon).", "ωB97X-D3(BJ) relaxation of a complex, its vibrations, and single points in four functionals, in PySCF (47 atoms): 16,926 s on 32 vCPUs (AMD EPYC).", "search for a reaction's path, with the learned potential OrbMol-v2 (47 atoms): 4,649 s on 32 vCPUs (AMD EPYC)."]}